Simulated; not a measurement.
{"material": "P4/mcc TaTe₄(100) on R3m MoS₂(0001)", "family": "metals on semiconductors and insulators", "design": {"substrate": "MoS2 R3m", "film": "TaTe4", "fit": 1}, "method": "One abrupt interface between two stoichiometric slabs in vacuum, at 0 K, with the film strained to the substrate. Indices are on the axes of each space group's standard setting. Each crystal was relaxed beforehand in r²SCAN+rVV10 in VASP. The learned potential PET-MAD ranked its faces and endings, and with D3 chose the arrangement, and but for magnetic metals and some other magnets set the film's thinning and inner displacements and each slab's far face, which DFT holds as they are. r²SCAN+rVV10 in our DFT code (PAW, 480 eV, dipole correction) relaxed up to 6 Å on each side of the interface, and the same atoms of each slab alone, for up to three pairs of endings. The values are those of the pair with the highest work of separation less the cost of its two cuts, which is the potential's less what the bare slabs gain in DFT. Band edges are those of the unstrained bulk crystals in HSE06, plus any spin–orbit shift from r²SCAN in VASP, lined up by the atoms' potentials in each slab's middle, and followed to the interface along any field there.", "check_against_measurements": {"summary": "The barriers were compared with published measurements on 249 pairs, whatever face was measured and with a pair's two barriers related by its measured gap, and were 0.45 eV off for electrons and 0.53 for holes (root mean square), with the largest misses on wide gaps. Their differences between two substrates under one metal beat predicting none, though for electrons only narrowly without the gaps of over 5 eV, but those between two metals on one substrate didn't: they were 0.44 eV off against 0.38, though 70% of those measured at 0.2 eV or more had the right sign. The works were compared with those of 62 pairs, mostly from liquid drops on ceramics or glass and then raised by 28% (the median by which the solid metals' calculated surface energies exceed their liquids' measured surface tensions), and were 0.76 J/m² too high on average, most of all on nitrides, SiC and diamond, and their differences were worse than predicting none (1.04 against 0.54 J/m²). The dipole is unchecked. Where two metals' barriers were calculated to differ by 0.65 eV or more, the measured difference was typically a third of that, so a ranking of metals is the calculation's, and may not hold in real contacts. The 25 electron barriers that were calculated at 0.6 eV or less, with 1.5 eV or more for holes, were 0.5 eV too low on average. About a fifth of the library was added after this comparison: most of its magnets, ordered alloys and semimetals, every crystal of over 24 atoms, and those with Pr, Nd or a noble gas. Eleven electron barriers with those metals, seven of them Cr's, were then 0.77 eV off, or 0.43 without Cr on BN, which was 2.2 eV too low. Three more were stopped unfinished.", "properties": {"electron barrier": {"bar": "missed, with an error in a change of substrate of 0.63 eV, against a bar of 0.40 and 1.31 for predicting no change", "least_change_taken_as_resolved": "0.65 eV"}, "hole barrier": {"bar": "missed, with an error in a change of substrate of 0.80 eV, against a bar of 0.40 and 1.71 for predicting no change", "least_change_taken_as_resolved": "0.8 eV"}}, "failed": {"a barrier's change between two metals on one substrate": "an error of 0.44 eV, against a bar of 0.40 and 0.38 for predicting no change", "work of separation": "an error in a change of 1.04 J/m², against a bar of 0.45 and 0.54 for predicting no change"}}, "known_limit": "Against measurements of liquid metals on crystals with a gap, this method's works of separation did worse than predicting no change. They are those of ideal, clean faces, and can be many times the measured ones, above all on diamond, SiC and nitrides. Our DFT code often warns that a k-mesh, which is shifted off Γ, lacks the crystal's symmetry. For 107 bulk crystals with that warning, the HSE06 gaps were within 0.1 eV of VASP's. Its effect on the slabs is untested.", "warnings": ["Nothing tests how far the two crystals would react in time, or whether this interface could be grown. Other faces, endings or oxygen contents can give very different values."], "substrate": {"formula": "MoS2", "space_group": "R3m", "lattice_lengths_A": [3.178, 3.178, 18.608], "face": "(0001)", "cells_in_the_ending": 1, "outer_planes_before_relaxing": "S, Mo at 1.6 Å", "on_the_relaxed_bare_face": "each element's outermost atom lies at a depth of 0.0 Å for S and 1.6 Å for Mo", "hse06_gap_eV": 1.41, "r2scan_rvv10_gap_without_spin_orbit_coupling_eV": 1.02, "spin_orbit_coupling_included": true, "bare_ionisation_energy_eV": 5.74, "bare_electron_affinity_eV": 4.33}, "film": {"formula": "TaTe4", "space_group": "P4/mcc", "lattice_lengths_A": [6.552, 6.552, 6.866], "face": "(100)", "cells_in_the_ending": 1, "outer_planes_before_relaxing": "Te₂, Te₂ at 1.2 Å, Ta₂ at 2.1 Å", "on_the_relaxed_bare_face": "each element's outermost atom lies at a depth of 0.0 Å for Te and 2.3 Å for Ta", "note": "The lattice lengths are the unstrained crystal's, and the bare levels the strained film's.", "bare_work_function_eV": 4.84}, "fit": "3 cells of TaTe₄(100) on 15 of MoS₂(0001), with [011] along [1-210], in 131.2 Å² and 240 atoms; the film is strained by +1.6% and −4.3% in the plane and +0.0% along its normal", "values": {"electron_barrier_eV": 0.68, "hole_barrier_eV": 0.73, "work_of_separation_J_per_m2": 0.26, "shortest_distance_across_A": 3.4, "interface_dipole_eV": -0.16}, "standard_errors": {}, "definitions": {"electron_barrier_eV": "The substrate's conduction edge less the Fermi level.", "hole_barrier_eV": "The Fermi level less the substrate's valence edge.", "work_of_separation_J_per_m2": "The energy to part the interface into two relaxed slabs, with the film still strained.", "shortest_distance_across_A": "The shortest distance between an atom of the substrate and one of the film.", "interface_dipole_eV": "How far joining raises the film's levels against the substrate's, from where a common vacuum level puts them."}, "search": ["the learned potential PET-MAD, with D3's dispersion, relaxed 32 placings, and has a work of separation of 0.29 J/m² for this one", "MoS₂ ends, before relaxing and in one cell of its face, in S, Mo at 1.6 Å", "TaTe₄ ends, before relaxing and in one cell of its face, in Te₂, Te₂ at 1.2 Å, Ta₂ at 2.1 Å"], "other_endings": [], "bonding": "shortest distance across 3.40 Å (Te–S, the film's atom first); contacts within 1.17 times their covalent radii and 0.7 Å of both atoms' shortest: none", "structure": {"cell_A": [[-9.533, 0.0, 0.0], [4.766, -13.759, 0.0], [0.0, 0.0, 50.4]], "symbols": "S Mo S S Mo S S Mo S S Mo S S Mo S S Mo S S Mo S S Mo S S Mo S S Mo S S Mo S S Mo S S Mo S S Mo S S Mo S S Mo S S Mo S S Mo S S Mo S S Mo S S Mo S S Mo S S Mo S S Mo S S Mo S S Mo S S Mo S S Mo S S Mo S S Mo S S Mo S S Mo S S Mo S S Mo S S Mo S S Mo S S Mo S S Mo S S Mo S S Mo S S Mo S S Mo S S Mo S S Mo S S Mo S S Mo S S Mo S S Mo S S Mo S S Mo S S Mo S S Mo S S Mo S S Mo S S Mo S S Mo S S Mo S S Mo S S Mo S S Mo S Te Te Te Te Ta Ta Te Te Te Te Te Te Te Te Ta Ta Te Te Te Te Te Te Te Te Ta Ta Te Te Te Te Te Te Te Te Ta Ta Te Te Te Te Te Te Te Te Ta Ta Te Te Te Te Te Te Te Te Ta Ta Te Te Te Te", "substrate_atoms": 180, "positions_from_the_learned_potential_A": [[-1.59, -10.08, 7.43], [-1.59, -8.25, 8.99], [-1.59, -10.08, 10.54], [-3.18, -11.01, 13.57], [-3.18, -9.17, 15.13], [-3.18, -11.01, 16.68], [-3.18, -9.17, 19.78], [-1.59, -10.09, 21.33], [-3.18, -9.17, 22.89], [-1.59, -10.11, 25.92], [-1.59, -8.28, 27.48], [-1.57, -10.11, 29.03], [-3.18, -7.33, 7.43], [-3.18, -5.5, 8.99], [-3.18, -7.33, 10.54], [-4.77, -8.26, 13.57], [-4.77, -6.42, 15.13], [-4.77, -8.26, 16.68], [-4.77, -6.42, 19.78], [-3.18, -7.34, 21.33], [-4.77, -6.42, 22.89], [-3.18, -7.36, 25.93], [-3.18, -5.52, 27.48], [-3.17, -7.36, 29.03], [-4.77, -4.58, 7.43], [-4.77, -2.74, 8.99], [-4.77, -4.58, 10.54], [-6.36, -5.5, 13.57], [-6.36, -3.67, 15.13], [-6.36, -5.5, 16.68], [-6.36, -3.67, 19.78], [-4.77, -4.59, 21.33], [-6.36, -3.67, 22.89], [-4.77, -4.61, 25.92], [-4.78, -2.77, 27.46], [-4.78, -4.59, 29.03], [-6.36, -1.83, 7.43], [-1.59, -13.75, 8.99], [-6.36, -1.82, 10.54], [-7.94, -2.75, 13.57], [-7.94, -0.92, 15.13], [-7.94, -2.75, 16.68], [-7.94, -0.92, 19.78], [-6.36, -1.83, 21.33], [-7.94, -0.92, 22.89], [-6.36, -1.84, 25.9], [-6.36, -0.02, 27.47], [-6.36, -1.85, 29.02], [1.59, -10.08, 7.43], [1.59, -8.25, 8.99], [1.59, -10.08, 10.54], [0.0, -11.01, 13.57], [-0.0, -9.17, 15.13], [0.0, -11.01, 16.68], [0.0, -9.17, 19.78], [1.59, -10.09, 21.33], [0.0, -9.17, 22.89], [1.59, -10.1, 25.92], [1.59, -8.27, 27.47], [1.6, -10.1, 29.02], [-0.0, -7.33, 7.43], [-0.0, -5.5, 8.99], [-0.0, -7.33, 10.54], [-1.59, -8.26, 13.57], [-1.59, -6.42, 15.13], [-1.59, -8.26, 16.68], [-1.59, -6.42, 19.78], [-0.0, -7.34, 21.33], [-1.59, -6.42, 22.89], [-0.0, -7.36, 25.92], [-0.01, -5.52, 27.47], [-0.0, -7.35, 29.03], [-1.59, -4.58, 7.43], [-1.59, -2.74, 8.99], [-1.59, -4.58, 10.54], [-3.18, -5.5, 13.57], [-3.18, -3.67, 15.13], [-3.18, -5.5, 16.68], [-3.18, -3.67, 19.78], [-1.59, -4.59, 21.33], [-3.18, -3.67, 22.89], [-1.6, -4.61, 25.91], [-1.6, -2.77, 27.45], [-1.59, -4.59, 29.02], [-3.18, -1.83, 7.43], [1.59, -13.75, 8.99], [-3.18, -1.82, 10.54], [-4.77, -2.75, 13.57], [-4.77, -0.92, 15.13], [-4.77, -2.75, 16.68], [-4.77, -0.92, 19.78], [-3.18, -1.83, 21.33], [-4.77, -0.92, 22.89], [-3.19, -1.85, 25.9], [-3.18, -0.02, 27.46], [-3.19, -1.86, 29.0], [-0.0, -12.83, 7.43], [-0.0, -11.0, 8.99], [-0.0, -12.83, 10.54], [-1.59, -13.76, 13.57], [-1.59, -11.92, 15.13], [-1.59, -13.76, 16.68], [-1.59, -11.92, 19.78], [-0.0, -12.84, 21.33], [-1.59, -11.92, 22.89], [-0.01, -12.86, 25.91], [0.0, -11.03, 27.47], [0.0, -12.87, 29.02], [-4.77, -10.08, 7.43], [-4.77, -8.25, 8.99], [-4.77, -10.08, 10.54], [3.18, -11.01, 13.57], [3.18, -9.17, 15.13], [3.18, -11.01, 16.68], [3.18, -9.17, 19.78], [-4.77, -10.09, 21.33], [-6.36, -9.17, 22.89], [-4.77, -10.1, 25.93], [-4.77, -8.27, 27.49], [-4.78, -10.11, 29.04], [-6.36, -7.33, 7.43], [-6.36, -5.5, 8.99], [-6.36, -7.33, 10.54], [1.59, -8.26, 13.57], [1.59, -6.42, 15.13], [1.59, -8.26, 16.68], [1.59, -6.42, 19.78], [-6.36, -7.34, 21.33], [1.59, -6.42, 22.89], [-6.36, -7.35, 25.92], [-6.36, -5.52, 27.47], [-6.37, -7.34, 29.04], [-7.95, -4.58, 7.43], [-7.95, -2.74, 8.99], [-7.95, -4.58, 10.54], [0.0, -5.5, 13.57], [-0.0, -3.67, 15.13], [0.0, -5.5, 16.68], [0.0, -3.67, 19.78], [1.59, -4.59, 21.33], [0.0, -3.67, 22.89], [1.58, -4.6, 25.91], [-7.95, -2.76, 27.45], [1.57, -4.58, 29.0], [-0.0, -1.83, 7.43], [-4.77, -13.75, 8.99], [-0.0, -1.82, 10.54], [-1.59, -2.75, 13.57], [-1.59, -0.92, 15.13], [-1.59, -2.75, 16.68], [-1.59, -0.92, 19.78], [-0.0, -1.83, 21.33], [-1.59, -0.92, 22.89], [-0.01, -1.84, 25.89], [-0.01, -0.0, 27.46], [-0.02, -1.84, 28.98], [3.18, -12.83, 7.43], [3.18, -11.0, 8.99], [3.18, -12.83, 10.54], [1.59, -13.76, 13.57], [1.59, -11.92, 15.13], [1.59, -13.76, 16.68], [1.59, -11.92, 19.78], [3.18, -12.84, 21.33], [1.59, -11.92, 22.89], [3.17, -12.85, 25.91], [3.17, -11.02, 27.47], [3.17, -12.85, 29.02], [-3.18, -12.83, 7.43], [-3.18, -11.0, 8.99], [-3.18, -12.83, 10.54], [-4.77, -13.76, 13.57], [-4.77, -11.92, 15.13], [-4.77, -13.76, 16.68], [-4.77, -11.92, 19.78], [-3.18, -12.84, 21.33], [-4.77, -11.92, 22.89], [-3.18, -12.85, 25.92], [-3.18, -11.02, 27.48], [-3.18, -12.86, 29.03], [-1.96, -8.95, 42.97], [-0.45, -2.95, 42.97], [0.88, -6.31, 41.83], [-3.29, -5.59, 41.84], [-1.2, -1.36, 40.73], [1.18, -3.66, 40.74], [-0.86, -7.82, 39.85], [-1.55, -4.08, 39.86], [1.66, -5.54, 38.61], [-4.07, -6.36, 38.61], [-1.7, -8.66, 36.56], [-0.72, -3.23, 36.57], [0.82, -6.4, 35.29], [-3.22, -5.51, 35.3], [-1.21, -1.36, 34.43], [1.19, -3.67, 34.46], [-0.93, -7.88, 33.28], [-1.49, -4.0, 33.3], [-7.63, -5.32, 32.27], [-4.33, -6.6, 32.23], [-6.73, -4.36, 42.97], [-0.45, -12.12, 42.97], [-3.89, -1.72, 41.83], [-8.05, -1.0, 41.84], [-1.2, -10.53, 40.73], [1.18, -12.83, 40.74], [-5.63, -3.23, 39.85], [-1.55, -13.25, 39.86], [-3.11, -0.95, 38.61], [-8.84, -1.77, 38.61], [-6.46, -4.07, 36.58], [-0.72, -12.39, 36.55], [-3.96, -1.79, 35.28], [-8.0, -0.92, 35.28], [-1.21, -10.52, 34.42], [1.18, -12.82, 34.42], [-5.68, -3.31, 33.31], [-1.48, -13.15, 33.27], [-2.84, -0.66, 32.22], [0.49, -2.04, 32.27], [2.81, -13.54, 42.97], [-5.21, -7.53, 42.97], [-3.89, -10.9, 41.83], [1.48, -10.17, 41.84], [-5.97, -5.95, 40.73], [-3.59, -8.24, 40.74], [3.9, -12.4, 39.85], [-6.31, -8.66, 39.86], [-3.11, -10.12, 38.61], [0.7, -10.94, 38.61], [3.06, -13.25, 36.56], [-5.48, -7.83, 36.57], [-3.95, -10.96, 35.27], [1.54, -10.09, 35.28], [-5.96, -5.96, 34.45], [-3.59, -8.23, 34.44], [3.84, -12.48, 33.28], [-6.26, -8.59, 33.29], [-2.87, -9.83, 32.22], [0.43, -11.2, 32.21]], "relaxed_positions_A": [[-1.59, -10.08, 7.43], [-1.59, -8.25, 8.99], [-1.59, -10.08, 10.54], [-3.18, -11.01, 13.57], [-3.18, -9.17, 15.13], [-3.18, -11.01, 16.68], [-3.18, -9.17, 19.78], [-1.59, -10.09, 21.33], [-3.18, -9.17, 22.89], [-1.59, -10.1, 25.96], [-1.58, -8.26, 27.51], [-1.57, -10.1, 29.06], [-3.18, -7.33, 7.43], [-3.18, -5.5, 8.99], [-3.18, -7.33, 10.54], [-4.77, -8.26, 13.57], [-4.77, -6.42, 15.13], [-4.77, -8.26, 16.68], [-4.77, -6.42, 19.78], [-3.18, -7.34, 21.33], [-4.77, -6.42, 22.89], [-3.18, -7.35, 25.96], [-3.18, -5.51, 27.51], [-3.17, -7.34, 29.06], [-4.77, -4.58, 7.43], [-4.77, -2.74, 8.99], [-4.77, -4.58, 10.54], [-6.36, -5.5, 13.57], [-6.36, -3.67, 15.13], [-6.36, -5.5, 16.68], [-6.36, -3.67, 19.78], [-4.77, -4.59, 21.33], [-6.36, -3.67, 22.89], [-4.77, -4.6, 25.95], [-4.78, -2.76, 27.49], [-4.78, -4.58, 29.07], [-6.36, -1.83, 7.43], [-1.59, -13.75, 8.99], [-6.36, -1.82, 10.54], [-7.94, -2.75, 13.57], [-7.94, -0.92, 15.13], [-7.94, -2.75, 16.68], [-7.94, -0.92, 19.78], [-6.36, -1.83, 21.33], [-7.94, -0.92, 22.89], [-6.36, -1.83, 25.94], [-6.36, -0.0, 27.5], [-6.37, -1.84, 29.05], [1.59, -10.08, 7.43], [1.59, -8.25, 8.99], [1.59, -10.08, 10.54], [0.0, -11.01, 13.57], [0.0, -9.17, 15.13], [0.0, -11.01, 16.68], [0.0, -9.17, 19.78], [1.59, -10.09, 21.33], [0.0, -9.17, 22.89], [1.59, -10.09, 25.95], [1.59, -8.25, 27.51], [1.6, -10.09, 29.06], [-0.0, -7.33, 7.43], [-0.0, -5.5, 8.99], [-0.0, -7.33, 10.54], [-1.59, -8.26, 13.57], [-1.59, -6.42, 15.13], [-1.59, -8.26, 16.68], [-1.59, -6.42, 19.78], [0.0, -7.34, 21.33], [-1.59, -6.42, 22.89], [-0.0, -7.35, 25.95], [-0.01, -5.51, 27.5], [-0.0, -7.33, 29.07], [-1.59, -4.58, 7.43], [-1.59, -2.74, 8.99], [-1.59, -4.58, 10.54], [-3.18, -5.5, 13.57], [-3.18, -3.67, 15.13], [-3.18, -5.5, 16.68], [-3.18, -3.67, 19.78], [-1.59, -4.59, 21.33], [-3.18, -3.67, 22.89], [-1.6, -4.6, 25.94], [-1.6, -2.76, 27.48], [-1.59, -4.58, 29.06], [-3.18, -1.83, 7.43], [1.59, -13.75, 8.99], [-3.18, -1.82, 10.54], [-4.77, -2.75, 13.57], [-4.77, -0.92, 15.13], [-4.77, -2.75, 16.68], [-4.77, -0.92, 19.78], [-3.18, -1.83, 21.33], [-4.77, -0.92, 22.89], [-3.19, -1.84, 25.93], [-3.18, -0.01, 27.49], [-3.18, -1.85, 29.03], [-0.0, -12.83, 7.43], [-0.0, -11.0, 8.99], [-0.0, -12.83, 10.54], [-1.59, -13.76, 13.57], [-1.59, -11.92, 15.13], [-1.59, -13.76, 16.68], [-1.59, -11.92, 19.78], [0.0, -12.84, 21.33], [-1.59, -11.92, 22.89], [-0.0, -12.85, 25.95], [0.01, -11.02, 27.5], [0.0, -12.86, 29.05], [-4.77, -10.08, 7.43], [-4.77, -8.25, 8.99], [-4.77, -10.08, 10.54], [3.18, -11.01, 13.57], [3.18, -9.17, 15.13], [3.18, -11.01, 16.68], [3.18, -9.17, 19.78], [-4.77, -10.09, 21.33], [-6.36, -9.17, 22.89], [-4.76, -10.08, 25.96], [-4.77, -8.26, 27.52], [-4.77, -10.09, 29.07], [-6.36, -7.33, 7.43], [-6.36, -5.5, 8.99], [-6.36, -7.33, 10.54], [1.59, -8.26, 13.57], [1.59, -6.42, 15.13], [1.59, -8.26, 16.68], [1.59, -6.42, 19.78], [-6.36, -7.34, 21.33], [1.59, -6.42, 22.89], [-6.35, -7.34, 25.96], [-6.36, -5.5, 27.51], [-6.37, -7.34, 29.07], [-7.95, -4.58, 7.43], [-7.95, -2.74, 8.99], [-7.95, -4.58, 10.54], [0.0, -5.5, 13.57], [0.0, -3.67, 15.13], [0.0, -5.5, 16.68], [0.0, -3.67, 19.78], [1.59, -4.59, 21.33], [0.0, -3.67, 22.89], [1.58, -4.59, 25.94], [-7.95, -2.75, 27.48], [1.57, -4.57, 29.03], [-0.0, -1.83, 7.43], [-4.77, -13.75, 8.99], [-0.0, -1.82, 10.54], [-1.59, -2.75, 13.57], [-1.59, -0.92, 15.13], [-1.59, -2.75, 16.68], [-1.59, -0.92, 19.78], [0.0, -1.83, 21.33], [-1.59, -0.92, 22.89], [-0.01, -1.83, 25.92], [-0.0, 0.01, 27.48], [-0.02, -1.83, 29.01], [3.18, -12.83, 7.43], [3.18, -11.0, 8.99], [3.18, -12.83, 10.54], [1.59, -13.76, 13.57], [1.59, -11.92, 15.13], [1.59, -13.76, 16.68], [1.59, -11.92, 19.78], [3.18, -12.84, 21.33], [1.59, -11.92, 22.89], [3.17, -12.83, 25.94], [3.18, -11.01, 27.5], [3.18, -12.85, 29.05], [-3.18, -12.83, 7.43], [-3.18, -11.0, 8.99], [-3.18, -12.83, 10.54], [-4.77, -13.76, 13.57], [-4.77, -11.92, 15.13], [-4.77, -13.76, 16.68], [-4.77, -11.92, 19.78], [-3.18, -12.84, 21.33], [-4.77, -11.92, 22.89], [-3.17, -12.83, 25.95], [-3.17, -11.01, 27.51], [-3.18, -12.85, 29.06], [-1.96, -8.95, 43.3], [-0.44, -2.94, 43.3], [0.88, -6.31, 42.16], [-3.28, -5.58, 42.16], [-1.2, -1.36, 41.06], [1.18, -3.65, 41.07], [-0.86, -7.81, 40.18], [-1.54, -4.07, 40.19], [1.66, -5.53, 38.94], [-4.07, -6.35, 38.94], [-1.73, -8.69, 36.75], [-0.69, -3.19, 36.75], [0.83, -6.36, 35.53], [-3.24, -5.53, 35.52], [-1.2, -1.36, 34.58], [1.18, -3.66, 34.61], [-0.89, -7.87, 33.52], [-1.52, -4.02, 33.53], [-7.58, -5.27, 32.38], [-4.36, -6.64, 32.36], [-6.72, -4.36, 43.3], [-0.44, -12.11, 43.3], [-3.89, -1.72, 42.16], [-8.05, -1.0, 42.16], [-1.2, -10.53, 41.06], [1.18, -12.83, 41.07], [-5.62, -3.23, 40.18], [-1.54, -13.25, 40.19], [-3.11, -0.95, 38.94], [-8.83, -1.77, 38.94], [-6.49, -4.1, 36.76], [-0.68, -12.36, 36.74], [-3.93, -1.76, 35.5], [-8.01, -0.94, 35.51], [-1.21, -10.52, 34.58], [1.18, -12.81, 34.57], [-5.65, -3.29, 33.53], [-1.53, -13.18, 33.51], [-2.81, -0.63, 32.33], [0.45, -2.1, 32.37], [2.81, -13.53, 43.3], [-5.21, -7.53, 43.3], [-3.89, -10.89, 42.16], [1.49, -10.17, 42.16], [-5.97, -5.94, 41.06], [-3.58, -8.24, 41.07], [3.91, -12.4, 40.18], [-6.31, -8.66, 40.19], [-3.11, -10.12, 38.94], [0.7, -10.94, 38.94], [3.04, -13.28, 36.74], [-5.44, -7.79, 36.76], [-3.93, -10.94, 35.51], [1.52, -10.12, 35.5], [-5.97, -5.95, 34.62], [-3.59, -8.23, 34.59], [3.89, -12.46, 33.51], [-6.3, -8.6, 33.53], [-2.85, -9.79, 32.34], [0.4, -11.23, 32.33]], "largest_force_eV_per_A": 0.044}, "run_times": ["structure search with the learned potential PET-MAD and D3 (240 atoms): 291 s on 16 vCPUs (AMD EPYC).", "r²SCAN+rVV10 potentials and edges of a bulk crystal in our DFT code (3 atoms): 9 s on 16 vCPUs (AMD EPYC).", "HSE06 band edges of a bulk crystal in our DFT code (3 atoms): 17 s on 16 vCPUs (AMD EPYC).", "r²SCAN+rVV10 relaxation of a slab in our DFT code, 3 runs (60 to 240 atoms): 111 to 1,482 s each on 16 vCPUs (Intel Xeon).", "r²SCAN+rVV10 single point of a slab in our DFT code (240 atoms): 340 s on 60 vCPUs (Intel Xeon).", "r²SCAN+rVV10 single point of a slab in our DFT code, 2 runs (60 to 180 atoms): 39 to 442 s each on 16 vCPUs (AMD EPYC, Intel Xeon)."]}